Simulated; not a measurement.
{"material": "Pnma SrTa₂O₆(100) on F-43m ZnSe(110)", "family": "junctions of semiconductors and insulators", "design": {"substrate": "ZnSe", "film": "SrTa2O6", "fit": 1}, "method": "One abrupt interface between two stoichiometric slabs in vacuum, at 0 K, with the film strained to the substrate. Indices are on the axes of each space group's standard setting. Each crystal was relaxed beforehand in r²SCAN+rVV10 in VASP. The learned potential PET-MAD ranked its faces and endings, and with D3 chose the arrangement, and but for magnetic metals and some other magnets set the film's thinning and inner displacements and each slab's far face, which DFT holds as they are. r²SCAN+rVV10 in our DFT code (PAW, 480 eV, dipole correction) relaxed up to 6 Å on each side of the interface, and the same atoms of each slab alone, for up to three pairs of endings. The values are those of the pair with the highest work of separation less the cost of its two cuts, which is the potential's less what the bare slabs gain in DFT. Band edges are those of the unstrained bulk crystals in HSE06, plus any spin–orbit shift from r²SCAN in VASP, lined up by the atoms' potentials in each slab's middle, and followed to the interface along any field there.", "check_against_measurements": {"summary": "The valence offsets were compared with published measurements on 103 pairs, whatever face was measured, and the conduction offsets on 40, many of them derived from measured gaps. They were 0.91 and 0.93 eV off (root mean square). Half of the valence offsets were within 0.38 eV, but 19 missed by over 1 eV, and the worst by 3.9 eV. Sorted afterwards, those with a face that is said to be made neutral by a partly filled plane, or with a warning of a field, did no better than predicting no change, and those with a gap of over 6 eV were about 1.2 eV off. The work and the dipole are unchecked. About a fifth of the library was added after this comparison: most of its magnets, ordered alloys and semimetals, every crystal of over 24 atoms, and those with Pr, Nd or a noble gas.", "properties": {"valence offset": {"bar": "missed, with a mean error in a change of 0.92 eV, against a bar of 0.35 and 1.76 for predicting no change", "least_change_taken_as_resolved": "0.95 eV"}, "conduction offset": {"bar": "missed, with a mean error in a change of 0.70 eV, against a bar of 0.35 and 1.42 for predicting no change", "least_change_taken_as_resolved": "0.95 eV"}}}, "known_limit": "Our DFT code often warns that a k-mesh, which is shifted off Γ, lacks the crystal's symmetry. For 107 bulk crystals with that warning, the HSE06 gaps were within 0.1 eV of VASP's. Its effect on the slabs is untested.", "warnings": ["Only those faces of SrTa₂O₆ that have small cells were tried, so it may have one of lower energy.", "Nothing tests how far the two crystals would react in time, or whether this interface could be grown. Other faces, endings or oxygen contents can give very different values."], "substrate": {"formula": "ZnSe", "space_group": "F-43m", "lattice_lengths_A": [5.645, 5.645, 5.645], "face": "(110)", "cells_in_the_ending": 1, "outer_planes_before_relaxing": "ZnSe, ZnSe at 2.0 Å", "on_the_relaxed_bare_face": "each element's outermost atom lies at a depth of 0.0 Å for Se and 0.6 Å for Zn", "hse06_gap_eV": 2.34, "r2scan_rvv10_gap_without_spin_orbit_coupling_eV": 1.87, "spin_orbit_coupling_included": true, "bare_ionisation_energy_eV": 6.18, "bare_electron_affinity_eV": 3.84}, "film": {"formula": "SrTa2O6", "space_group": "Pnma", "lattice_lengths_A": [11.004, 7.622, 5.608], "face": "(100)", "cells_in_the_ending": 1, "outer_planes_before_relaxing": "SrO₂, Ta₂O₂ at 1.3 Å, O₂ at 2.1 Å, O₂ at 2.9 Å", "on_the_relaxed_bare_face": "each element's outermost atom lies at a depth of 0.0 Å for O, 0.5 Å for Sr and 1.5 Å for Ta", "note": "The lattice lengths are the unstrained crystal's, and the bare levels the strained film's.", "hse06_gap_eV": 4.8, "r2scan_rvv10_gap_without_spin_orbit_coupling_eV": 3.81, "spin_orbit_coupling_included": true, "bare_ionisation_energy_eV": 8.16, "bare_electron_affinity_eV": 3.35}, "fit": "1 cell of SrTa₂O₆(100) on 2 of ZnSe(110), with [001] along [001], in 45.1 Å² and 112 atoms; the film is strained by +4.7% and +0.7% in the plane and −1.3% along its normal", "values": {"valence_offset_eV": -3.71, "conduction_offset_eV": -1.25, "work_of_separation_J_per_m2": 0.88, "shortest_distance_across_A": 2.04, "interface_dipole_eV": -1.73, "alignment": "staggered (type II), with the lower conduction edge in SrTa₂O₆ and the higher valence edge in ZnSe"}, "standard_errors": {}, "definitions": {"valence_offset_eV": "The film's valence edge less the substrate's.", "conduction_offset_eV": "The film's conduction edge less the substrate's.", "work_of_separation_J_per_m2": "The energy to part the interface into two relaxed slabs, with the film still strained.", "shortest_distance_across_A": "The shortest distance between an atom of the substrate and one of the film.", "interface_dipole_eV": "How far joining raises the film's levels against the substrate's, from where a common vacuum level puts them."}, "search": ["the learned potential PET-MAD, with D3's dispersion, relaxed 32 placings, and has a work of separation of 0.92 J/m² for this one", "ZnSe ends, before relaxing and in one cell of its face, in ZnSe, ZnSe at 2.0 Å", "SrTa₂O₆ ends, before relaxing and in one cell of its face, in SrO₂, Ta₂O₂ at 1.3 Å, O₂ at 2.1 Å, O₂ at 2.9 Å"], "other_endings": [], "bonding": "shortest distance across 2.04 Å (O–Zn, the film's atom first); contacts within 1.17 times their covalent radii and 0.7 Å of both atoms' shortest: O–Zn 4.4 per nm² at 2.04–2.06 Å, Sr–Se 2.2 per nm² at 2.97 Å", "structure": {"cell_A": [[0.0, 5.645, 0.0], [-7.983, 0.0, 0.0], [0.0, 0.0, 56.0]], "symbols": "Zn Se Zn Se Zn Se Zn Se Zn Se Zn Se Zn Se Zn Se Zn Se Zn Se Zn Se Zn Se Zn Se Zn Se Zn Se Zn Se Zn Se Zn Se Zn Se Zn Se O O Sr O Ta Ta O O O O O O Ta Ta O Sr O O O O Sr O Ta Ta O O O O O O Ta Ta O Sr O O O O Sr O Ta Ta O O O O O O Ta Ta O Sr O O O O Sr O Ta Ta O O O O O O Ta Ta O Sr O O", "substrate_atoms": 40, "positions_from_the_learned_potential_A": [[-2.0, 3.24, 8.08], [-0.0, 4.36, 7.45], [-3.99, 5.63, 9.52], [-2.0, 1.41, 9.62], [-1.99, 2.83, 11.62], [-3.99, 4.25, 11.57], [-3.99, 0.0, 13.58], [-2.0, 1.41, 13.58], [-2.0, 2.82, 15.58], [-3.99, 4.23, 15.58], [-3.99, 0.0, 17.58], [-2.0, 1.41, 17.58], [-2.0, 2.82, 19.57], [-3.99, 4.23, 19.57], [-3.99, 0.0, 21.58], [-2.0, 1.41, 21.56], [-2.01, 2.77, 23.6], [-3.98, 4.23, 23.55], [-3.87, 0.12, 25.44], [-2.01, 1.61, 25.7], [-5.99, 3.24, 8.08], [-3.99, 4.36, 7.45], [-7.98, 5.63, 9.52], [-5.99, 1.41, 9.62], [-5.99, 2.83, 11.62], [-7.98, 4.25, 11.57], [0.0, 0.0, 13.58], [-5.99, 1.41, 13.58], [-5.99, 2.82, 15.58], [0.0, 4.23, 15.58], [0.0, 0.0, 17.58], [-5.99, 1.41, 17.58], [-5.99, 2.82, 19.57], [0.0, 4.23, 19.57], [-0.0, 0.0, 21.58], [-5.99, 1.41, 21.55], [-5.98, 2.84, 23.55], [-0.02, 4.22, 23.55], [-0.15, 0.15, 25.38], [-6.0, 1.37, 25.46], [-3.97, 0.23, 48.55], [-0.29, 0.3, 48.54], [-2.17, 1.76, 48.04], [-6.14, 4.7, 47.08], [-4.28, 5.01, 47.01], [-0.17, 5.06, 46.99], [-2.1, 5.27, 46.69], [-0.43, 3.11, 46.65], [-3.83, 3.13, 46.63], [-7.72, 0.57, 45.52], [-4.48, 0.55, 45.52], [-6.11, 2.77, 44.87], [-4.29, 2.38, 44.88], [-0.31, 2.33, 44.88], [-2.13, 1.92, 44.77], [-6.13, 5.23, 43.72], [-3.89, 3.84, 43.61], [-0.35, 3.84, 43.62], [-4.35, 1.38, 43.08], [-7.9, 1.38, 43.07], [-2.13, 5.63, 42.92], [-6.13, 3.33, 41.91], [-3.99, 2.81, 41.79], [-7.94, 2.88, 41.8], [-2.15, 2.48, 41.74], [-0.5, 4.64, 41.03], [-3.79, 4.65, 41.03], [-7.78, 1.83, 40.2], [-4.49, 1.82, 40.21], [-6.14, 5.3, 39.49], [-3.95, 0.05, 39.44], [-0.0, 5.64, 39.45], [-2.13, 0.51, 39.33], [-6.12, 2.81, 38.32], [-3.9, 4.2, 38.17], [-0.35, 4.2, 38.16], [-4.34, 1.02, 37.64], [-7.89, 1.02, 37.65], [-2.13, 2.41, 37.49], [-6.11, 4.71, 36.48], [-4.31, 5.17, 36.37], [-0.27, 5.23, 36.35], [-2.1, 5.57, 36.32], [-0.47, 3.39, 35.6], [-3.76, 3.41, 35.59], [-7.74, 0.58, 34.78], [-4.46, 0.57, 34.78], [-6.1, 2.74, 34.07], [-4.26, 2.41, 34.02], [-0.31, 2.34, 34.01], [-2.12, 1.89, 33.9], [-6.12, 5.23, 32.89], [-3.9, 3.84, 32.73], [-0.35, 3.84, 32.74], [-4.35, 1.38, 32.17], [-7.9, 1.37, 32.18], [-2.14, 5.63, 32.11], [-6.13, 3.29, 31.04], [-3.96, 2.84, 30.93], [-7.94, 2.89, 30.95], [-2.13, 2.5, 30.93], [-0.49, 4.67, 30.26], [-3.82, 4.7, 30.28], [-7.85, 2.04, 29.2], [-4.43, 2.08, 29.19], [-6.14, 5.57, 29.0], [-4.25, 0.16, 28.81], [-0.37, 0.19, 28.78], [-2.2, 0.5, 28.77], [-6.19, 3.36, 27.67], [-4.2, 4.88, 27.23], [-0.1, 4.91, 27.22]], "relaxed_positions_A": [[-2.0, 3.24, 8.08], [-0.0, 4.36, 7.45], [-3.99, 5.63, 9.52], [-2.0, 1.41, 9.62], [-1.99, 2.83, 11.62], [-3.99, 4.25, 11.57], [-3.99, 0.0, 13.58], [-2.0, 1.41, 13.58], [-2.0, 2.82, 15.58], [-3.99, 4.23, 15.58], [-3.99, 0.0, 17.58], [-2.0, 1.41, 17.58], [-2.0, 2.82, 19.57], [-3.99, 4.23, 19.57], [-4.0, -0.0, 21.57], [-2.0, 1.4, 21.57], [-2.02, 2.76, 23.6], [-3.99, 4.22, 23.56], [-3.87, 0.11, 25.42], [-2.03, 1.62, 25.71], [-5.99, 3.24, 8.08], [-3.99, 4.36, 7.45], [-7.98, 5.63, 9.52], [-5.99, 1.41, 9.62], [-5.99, 2.83, 11.62], [-7.98, 4.25, 11.57], [0.0, 0.0, 13.58], [-5.99, 1.41, 13.58], [-5.99, 2.82, 15.58], [0.0, 4.23, 15.58], [0.0, 0.0, 17.58], [-5.99, 1.41, 17.58], [-5.99, 2.82, 19.57], [0.0, 4.23, 19.57], [-0.01, -0.0, 21.57], [-6.0, 1.41, 21.56], [-6.0, 2.82, 23.55], [-0.03, 4.21, 23.56], [-0.18, 0.14, 25.37], [-6.01, 1.34, 25.48], [-3.95, 0.26, 48.56], [-0.28, 0.33, 48.54], [-2.16, 1.8, 48.05], [-6.13, 4.74, 47.09], [-4.27, 5.05, 47.02], [-0.16, 5.09, 46.99], [-2.09, 5.3, 46.7], [-0.41, 3.14, 46.65], [-3.81, 3.16, 46.63], [-7.7, 0.6, 45.52], [-4.46, 0.58, 45.53], [-6.09, 2.8, 44.88], [-4.27, 2.41, 44.88], [-0.29, 2.36, 44.89], [-2.11, 1.95, 44.77], [-6.11, 5.26, 43.72], [-3.88, 3.87, 43.61], [-0.33, 3.88, 43.62], [-4.33, 1.41, 43.08], [-7.88, 1.41, 43.07], [-2.11, 5.67, 42.93], [-6.11, 3.36, 41.92], [-3.98, 2.85, 41.79], [-7.92, 2.91, 41.81], [-2.14, 2.51, 41.75], [-0.48, 4.67, 41.03], [-3.78, 4.69, 41.04], [-7.77, 1.86, 40.21], [-4.47, 1.85, 40.21], [-6.12, 5.33, 39.5], [-3.93, 0.08, 39.44], [0.01, 5.67, 39.46], [-2.12, 0.54, 39.34], [-6.11, 2.85, 38.32], [-3.89, 4.23, 38.17], [-0.34, 4.23, 38.16], [-4.33, 1.06, 37.64], [-7.88, 1.06, 37.65], [-2.11, 2.44, 37.5], [-6.1, 4.74, 36.49], [-4.29, 5.2, 36.38], [-0.25, 5.26, 36.36], [-2.09, 5.6, 36.32], [-0.45, 3.42, 35.61], [-3.74, 3.44, 35.6], [-7.73, 0.62, 34.79], [-4.44, 0.6, 34.78], [-6.08, 2.77, 34.07], [-4.24, 2.44, 34.03], [-0.3, 2.37, 34.01], [-2.11, 1.92, 33.9], [-6.1, 5.26, 32.89], [-3.88, 3.88, 32.73], [-0.34, 3.88, 32.74], [-4.33, 1.42, 32.2], [-7.88, 1.41, 32.2], [-2.12, 5.67, 32.08], [-6.11, 3.32, 31.05], [-3.95, 2.87, 30.92], [-7.92, 2.92, 30.94], [-2.11, 2.54, 30.93], [-0.45, 4.72, 30.28], [-3.83, 4.73, 30.3], [-7.83, 2.07, 29.21], [-4.42, 2.1, 29.21], [-6.12, 5.59, 28.97], [-4.22, 0.18, 28.79], [-0.34, 0.21, 28.77], [-2.18, 0.5, 28.8], [-6.16, 3.39, 27.62], [-4.16, 4.86, 27.24], [-0.11, 4.9, 27.23]], "largest_force_eV_per_A": 0.041}, "notes_on_the_results": {"warnings": ["In the slab of SrTa₂O₆, the elements' potentials have shifted from the bulk's by amounts that differ by 0.43 eV, and their mean places its edges."]}, "run_times": ["structure search with the learned potential PET-MAD and D3 (112 atoms): 285 s on 16 vCPUs (AMD EPYC).", "r²SCAN+rVV10 potentials and edges of a bulk crystal in our DFT code, 2 runs (2 to 36 atoms): 5 to 10 s each on 16 vCPUs (AMD EPYC, Intel Xeon).", "HSE06 band edges of a bulk crystal in our DFT code (2 atoms): 6 s on 16 vCPUs (AMD EPYC).", "HSE06 band edges of a bulk crystal in our DFT code (36 atoms): 20 s on 60 vCPUs (AMD EPYC).", "r²SCAN+rVV10 relaxation of a slab in our DFT code, 3 runs (40 to 112 atoms): 22 to 516 s each on 16 vCPUs (AMD EPYC).", "r²SCAN+rVV10 single point of a slab in our DFT code, 3 runs (40 to 112 atoms): 31 to 278 s each on 16 vCPUs (AMD EPYC)."]}